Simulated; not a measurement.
{"material": "amorphous Si₉₂Mg₈ oxynitride with 21% N", "family": "silicate, aluminate and oxynitride glasses", "design": {"Al": 0, "Mg": 8, "Sr": 0, "La": 0, "Y": 0, "Sc": 0, "Ta": 0, "Ti": 0, "nitrogen": 21}, "nominal_atomic_percent": {"Si": 33.61, "Mg": 2.92, "O": 50.14, "N": 13.33}, "method": "One small cell of this glass, which a learned potential quenched from the melt. r²SCAN in the DFT code relaxed the atoms without spin, in a cell whose volume the potential had set, and HSE06 was run on the result. A gap lies between a cell's highest filled and lowest empty levels at Γ, so tail and defect states count. The formation energy is from the elements' crystals and O₂ and N₂ molecules, with no correction. The quench is many orders of magnitude faster than any real melt's, and the glass has no hydrogen or pores, so a deposited film may be denser or lighter. This composition may crystallise, unmix or lose nitrogen when it is really melted.", "check_against_measurements": "None of these values has been checked against measurements.", "atoms_in_the_cell": {"Mg": 2, "N": 10, "O": 39, "Si": 26}, "shows_crystalline_order": false, "formation_energy_ev_per_atom": -2.455, "r2scan_gap_ev": 4.437, "hse06_gap_ev": 5.446, "relaxation": {"converged": true, "steps": 4, "energy_change_ev": -0.085, "largest_force_left_ev_per_angstrom": 0.054}, "structure_from_the_learned_potential": {"cubic_cell_side_angstrom": 10.133, "positions_angstrom": {"Mg": [[7.901, 9.331, 5.242], [8.333, 9.353, 0.136]], "N": [[9.149, 5.61, 5.002], [3.446, 6.159, 8.762], [3.21, 8.876, 7.893], [2.135, 9.413, 0.435], [5.243, 3.972, 9.009], [10.073, 3.784, 3.008], [10.124, 3.13, 10.111], [5.08, 3.382, 1.908], [7.035, 7.458, 5.321], [1.392, 5.123, 5.265]], "O": [[9.709, 1.691, 4.962], [0.31, 7.211, 6.875], [0.311, 2.127, 7.561], [7.781, 7.537, 0.275], [6.871, 0.639, 5.615], [7.351, 3.489, 0.659], [9.518, 9.777, 6.578], [3.695, 4.336, 6.651], [7.611, 6.378, 2.796], [9.153, 8.191, 3.937], [9.981, 1.52, 2.251], [4.329, 0.882, 6.276], [4.799, 9.792, 0.065], [5.904, 5.758, 0.92], [1.305, 6.829, 0.028], [3.456, 6.728, 6.001], [3.413, 7.412, 1.4], [6.032, 2.956, 6.583], [2.25, 2.908, 2.007], [0.553, 6.36, 2.834], [5.462, 7.529, 7.546], [0.112, 4.717, 7.687], [7.637, 2.529, 3.347], [3.952, 9.746, 2.526], [3.143, 4.983, 1.068], [5.213, 2.155, 4.217], [10.045, 8.85, 8.984], [1.652, 8.686, 3.105], [8.035, 7.888, 7.674], [1.77, 0.531, 6.169], [6.932, 5.392, 7.251], [7.913, 3.245, 8.38], [8.221, 1.051, 9.918], [2.308, 3.682, 8.751], [3.517, 4.696, 3.841], [9.937, 8.537, 1.385], [6.206, 0.849, 2.04], [6.068, 8.334, 1.972], [3.041, 1.044, 8.588]], "Si": [[3.68, 4.468, 8.313], [9.242, 2.34, 3.502], [8.115, 6.784, 4.286], [3.49, 3.976, 2.316], [3.354, 9.793, 9.41], [6.868, 6.979, 1.433], [9.544, 8.387, 7.495], [3.094, 0.31, 7.09], [6.541, 3.889, 7.793], [0.227, 7.944, 2.864], [3.859, 7.32, 7.512], [0.63, 2.888, 1.638], [2.784, 8.825, 1.943], [0.836, 8.372, 0.1], [5.318, 9.717, 1.634], [3.09, 5.212, 5.389], [5.859, 4.163, 0.547], [0.294, 5.148, 3.912], [0.252, 1.082, 6.328], [0.157, 5.644, 6.354], [6.843, 6.997, 6.914], [2.874, 6.344, 0.262], [0.715, 3.42, 8.532], [8.387, 2.624, 9.833], [6.073, 2.277, 2.855], [5.659, 1.633, 5.708]]}}, "structure_relaxed_by_dft": {"cubic_cell_side_angstrom": 10.133, "positions_angstrom": {"Mg": [[7.881, 9.315, 5.239], [8.329, 9.343, 0.122]], "N": [[9.135, 5.608, 5.001], [3.476, 6.155, 8.772], [3.232, 8.877, 7.886], [2.127, 9.432, 0.436], [5.252, 3.963, 9.005], [10.073, 3.781, 3.014], [10.108, 3.122, 10.118], [5.079, 3.388, 1.912], [7.021, 7.454, 5.322], [1.385, 5.134, 5.268]], "O": [[9.72, 1.674, 4.957], [0.305, 7.208, 6.875], [0.328, 2.128, 7.555], [7.776, 7.54, 0.274], [6.906, 0.664, 5.59], [7.343, 3.466, 0.681], [9.521, 9.774, 6.588], [3.676, 4.322, 6.67], [7.611, 6.376, 2.779], [9.123, 8.194, 3.908], [9.967, 1.534, 2.246], [4.371, 0.867, 6.282], [4.777, 9.789, 0.072], [5.922, 5.761, 0.891], [1.342, 6.845, 0.024], [3.466, 6.712, 6.0], [3.439, 7.449, 1.401], [6.045, 2.96, 6.571], [2.24, 2.921, 1.994], [0.549, 6.369, 2.852], [5.466, 7.525, 7.552], [0.114, 4.716, 7.684], [7.642, 2.511, 3.348], [3.936, 9.773, 2.541], [3.153, 5.005, 1.081], [5.213, 2.153, 4.212], [10.046, 8.854, 8.982], [1.636, 8.692, 3.103], [8.026, 7.894, 7.682], [1.788, 0.531, 6.167], [6.941, 5.387, 7.25], [7.907, 3.227, 8.393], [8.217, 1.045, 9.931], [2.303, 3.683, 8.765], [3.497, 4.682, 3.851], [9.93, 8.525, 1.366], [6.195, 0.846, 2.042], [6.059, 8.338, 1.961], [3.053, 1.041, 8.574]], "Si": [[3.688, 4.461, 8.327], [9.247, 2.345, 3.511], [8.079, 6.765, 4.281], [3.491, 3.978, 2.324], [3.351, 9.794, 9.4], [6.867, 6.984, 1.425], [9.538, 8.382, 7.501], [3.121, 0.314, 7.083], [6.548, 3.883, 7.786], [0.213, 7.949, 2.855], [3.867, 7.312, 7.507], [0.621, 2.896, 1.64], [2.776, 8.845, 1.955], [0.839, 8.375, 0.093], [5.292, 9.714, 1.64], [3.078, 5.201, 5.401], [5.862, 4.165, 0.544], [0.278, 5.15, 3.919], [0.268, 1.076, 6.326], [0.143, 5.646, 6.35], [6.838, 6.987, 6.915], [2.912, 6.373, 0.27], [0.706, 3.422, 8.54], [8.375, 2.61, 9.844], [6.075, 2.273, 2.853], [5.686, 1.638, 5.696]]}}, "run_times": ["a learned potential's quench at 7 K/ps in LAMMPS, 4 melts to a run, 4 runs (398 to 402 atoms): 4,568 to 5,659 s each on 4 vCPUs (AMD EPYC).", "a learned potential's quench of 6 small cells in LAMMPS (77 atoms): 250 s on 4 vCPUs (AMD EPYC).", "r²SCAN relaxation, 6 runs (76 to 82 atoms): 13 to 81 s each on 16 vCPUs (AMD EPYC, Intel Xeon).", "r²SCAN single point, 6 runs (76 to 82 atoms): 5 to 17 s each on 16 vCPUs (AMD EPYC, Intel Xeon).", "HSE06 single point, 6 runs (76 to 82 atoms): 21 to 45 s each on 16 vCPUs (AMD EPYC, Intel Xeon)."]}